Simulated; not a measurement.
{"reaction": "RhH2F4 + BH3 → RhH3F3 + BH2F", "what": "Exchange of ligands in the gas: F on Rh changes places with H on the B of BH3.", "about": "One reaction of two uncharged molecules in the gas. The first is a precursor for atomic layer or chemical vapour deposition, a fragment of one or the product of its earlier exchanges, and the other a co-reactant, etchant, by-product or radical that it may meet. Such reactions run where doses overlap, and are only analogues of those on a surface. The reaction was listed by rule, so the same pair may react faster in another way, and its molecules may never have been made. Each is taken as a monomer, though some, such as BH3 and many of Al's, dimerise. Formulas show which atoms are joined, and no multiple bonds.", "method": {"program": "PySCF 2.15.1, in Gaussian basis sets with density fitting. Elements beyond Kr have scalar-relativistic core potentials, and lighter ones no relativity.", "search": "The learned potential OrbMol-v2 searched each molecule's shapes, conformers and spins. It sought the path from random guesses with the bonds half made, and by drawing the free molecules together, and followed each saddle down on both sides. Isomers of one complex are taken to interconvert freely.", "structures": "The lowest few forms of each molecule and the lowest path's saddles were relaxed in ωB97X-D3(BJ), in def2-TZVP with def2-SVP on C and H. So were that path's intermediates, and the reactants' complex and the deepest one where the potential binds them by over 34 kJ/mol, in one whole spin. That functional also gave the harmonic vibrations (by finite differences), the dipoles, the Mayer bond orders and the Hirshfeld charges, whose free atoms are spherical, spin-restricted Hartree–Fock ones.", "energies": "Single points on those structures in def2-TZVPD, with no counterpoise correction. ωB97M-V is the main method, and each molecule has the spin that is lowest in it. Open shells are unrestricted, and so is a singlet saddle, pair's complex or molecule with a partly filled d shell, where ωB97X-D3(BJ) finds that lower. Those states were tested for stability only in that functional, from which the others start. The d⁰ molecules of Cr, Ru and Os were tested too, unless a doubt says otherwise, but are taken as open shells only where all four functionals prefer that by 8 kJ/mol or more, since exact exchange favours it. Other singlet molecules are restricted and untested. r²SCAN has no exact exchange, and usually puts barriers too low. Spin–orbit coupling is left out, but for the levels of free O, OH and halogen atoms, which are from separate first-order PBE0 runs in our DFT code.", "CCSD(T)": "On restricted Hartree–Fock orbitals with a frozen core, in def2-TZVPP, plus MP2's change on going to def2-QZVPP. It isn't extrapolated to a complete basis. Transition metals' outer s and p shells, and the d shells of Ga to Br and In to I, are correlated in these valence bases with no counterpoise correction, which overbinds their saddles and complexes (by up to 26 kJ/mol, or 39%, in a few tests in MP2).", "thermal_terms": "Ideal gases at 1 bar, of rigid rotors with unscaled harmonic vibrations, each in one conformer. The entropy of modes under about 100 cm⁻¹ is damped by Grimme's formula. All the methods share these terms."}, "known_errors": ["Against measurements on small molecules, ωB97M-V missed three of our five marks. Its reaction enthalpies are off by 7 kJ/mol on average (8%) in 27 cases with no transition metal, which passed, and by 20 (24%) in 14 with one, which missed. Its 16 rates of abstraction are off threefold on average, which passed. Its 12 other rates are off twentyfold, and their changes between like cases by 106%, which missed. The worst are its only two of transition metals: Ti(NMe2)4 with NH3 is ten million times too slow, for no known reason, and Fe(CO)4 with H2, which changes spin, 20,000 times too fast. Its 20 activation energies are off by 7 kJ/mol (42%), which missed. In that order CCSD(T), which lacks that Ti case, is off by 6%, 16%, elevenfold, eightfold and 21%. Four more cases have no calculated rate. Nearly all the rates are of silanes and germanes, and none is of Mo, W, Ru, Rh or Ir, nor of an exchange between centres, a silylation, an addition to an oxo or a transfer of O.", "In 47 random cases with a rate, most of them small, a separate search from other random starts gave one over ten times higher in 1 (2%), by 300,000 times, and over ten times lower in 2.", "DFT refines only the potential's lowest saddle for a stage, unless that fails. "], "caution": "Some of these results are doubtful; see the notes after them.", "molecules": {"RhH2F4": {"spin": "quartet", "reacting_bonds": ["Rh–F 1.81 Å, order 0.91"], "charges_e": ["Rh +0.77"], "dipole_D": 0.02, "symmetry_number": 4}, "BH3": {"spin": "singlet", "reacting_bonds": ["B–H 1.20 Å, order 0.98"], "charges_e": ["B +0.18"], "dipole_D": 0.0, "symmetry_number": 6}, "RhH3F3": {"spin": "quartet", "reacting_bonds": ["Rh–H 1.56 Å, order 0.78"], "charges_e": ["Rh +0.69"], "dipole_D": 3.69, "symmetry_number": 3}, "BH2F": {"spin": "singlet", "reacting_bonds": ["B–F 1.32 Å, order 1.21"], "charges_e": ["B +0.26"], "dipole_D": 0.79, "symmetry_number": 2}}, "reaction_enthalpy_at_298_K_kJ_mol": {"ωB97M-V": -296.2, "PW6B95-D3(BJ)": -280.6, "PBE0-D3(BJ)": -280.0, "r²SCAN-D4": -266.8, "CCSD(T)": -295.6, "range": "29.4 kJ/mol, 10% of their mean size", "signs": "agree"}, "of_which_zero_point_kJ_mol": 10.2, "reaction_entropy_at_298_K_J_mol_K": 19.9, "ωB97M-V_reaction_free_energy_at_1_bar_kJ_mol": {"100 °C": -303.5, "200 °C": -305.1, "300 °C": -306.4, "400 °C": -307.6}, "paths": [{"whole_spin": "quartet", "tries": 240, "path": "None was found, which doesn't show that the reaction is slow."}], "doubts": ["Some of these results are doubtful; see the notes after them."], "notes_on_the_results": {"caution": ["No doublet minimum was found for RhH2F4. In ωB97X-D3(BJ) every such start rearranged, the best to a form at least 426 kJ/mol lower, in which a new F–H bond has formed. So the values below are for a high-lying quartet, and not for what would really be there. No doublet minimum was found for RhH3F3. In ωB97X-D3(BJ) every such start rearranged, the best to a form at least 250 kJ/mol lower, in which a new H–H bond has formed. So the values below are for a high-lying quartet, and not for what the pair would really form."], "doubts": ["In ωB97X-D3(BJ) RhH2F4 has a doublet form at least 426 kJ/mol lower, in which a new F–H bond has formed, so it may not last.", "In ωB97X-D3(BJ) RhH3F3 has a doublet form at least 250 kJ/mol lower, in which a new H–H bond has formed, so it may not last."]}, "run_times": ["search over shapes, conformers and spins, with the learned potential OrbMol-v2, 4 runs (4 to 7 atoms): 12 to 37 s each on 4 vCPUs (AMD EPYC).", "ωB97X-D3(BJ) relaxations and vibrations, and single points in four functionals, in PySCF, 2 runs (7 atoms): 1,160 to 3,082 s each on 16 vCPUs (AMD EPYC).", "ωB97X-D3(BJ) relaxations and vibrations, and single points in four functionals, in PySCF, 2 runs (4 atoms): 14 to 30 s each on 4 vCPUs (AMD EPYC).", "search for a reaction's path, with the learned potential OrbMol-v2, 2 runs (11 atoms): 177 to 371 s each on 16 vCPUs (AMD EPYC, Intel Xeon).", "CCSD(T) in a triple-zeta basis, and MP2 in that and a quadruple-zeta one, in PySCF (7 atoms): 2,745 s on 16 vCPUs (AMD EPYC).", "CCSD(T) in a triple-zeta basis, and MP2 in that and a quadruple-zeta one, in PySCF, 2 runs (4 atoms): 5 to 11 s each on 4 vCPUs (AMD EPYC).", "CCSD(T) in a triple-zeta basis, and MP2 in that and a quadruple-zeta one, in PySCF (7 atoms): 2,022 s on 8 vCPUs (AMD EPYC)."]}